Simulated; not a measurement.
{"series": "Wet etching by OH⁻, with 4 further water molecules: Si(OH)₃ bound to another Si through O", "what_changes": "the group that leaves", "about": "These values are gathered from the members' own records, and the series may have further members that aren't given here. A pair of members is compared in the methods that have both. The methods disagree on it if two put it in opposite orders, each by more than any stated margin, and it's otherwise too close to tell if one is within that margin. Signs are counted likewise. A percentage is null where the mean size is within the margin. Agreement between methods doesn't show that they're right.", "quantities": [{"quantity": "the free-energy barrier at 25 °C, in kJ/mol, as the largest rise from the separate reactants, their complex or an intermediate", "methods_and_checks": ["Each cluster is a free molecule, whose name gives the bond that breaks after a dash, or as atoms 1 and 2 of its SMILES, and one step's rate isn't a film's etch rate. The functionals' values are def2-TZVPD single points by PySCF 2.15.1, in SMD water unless another continuum is named, on B3LYP-D4's structures, which a learned potential proposed, and with B3LYP-D4's vibrations. Any CCSD(T) is Psi4 1.11's DLPNO, with MP2's correction to the basis limit and ωB97M-V's solvation. The separate reactants are the cluster alone, and the etchant with its waters, each at 1 mol/L but for water, which is pure. Every method's barrier is along the path whose top is the lowest found by ωB97M-V, though it may start from a minimum beside that path, and every method's highest free energy is on that same path, which needn't be the lowest by the other methods. These calculations missed their check against measurements. ωB97M-V's barriers are 13 kJ/mol (17%) off on average for molecules in water, and order 49 of 53 clearly different pairs rightly, but its differences are about as far off as the measured ones are large. Against films' etch rates it's 27 kJ/mol (30%) off for Si, Ge and their compounds, and 44 (54%) too low for metals' oxides. It orders only 24 of 35 clear pairs of films rightly, and wrongly makes nitride faster than silica in dilute HF, and Ge slower than Si in H₂O₂.", "Water's own path also runs in such a bath, so a barrier above water's doesn't mean that this etchant slows the step."], "members": [{"member": "Si(OH)₃–OSiH₃", "note": "Associative.", "ωB97M-V": 61.2, "PBE0-D3(BJ)": 69.9, "r²SCAN-D4": 63.6, "LC-ωPBE-D3(BJ)": 67.3, "ωB97M-V in C-PCM": 58.2}, {"member": "Si(OH)₃–OSi(OH)₃", "note": "Associative.", "ωB97M-V": 65.3, "PBE0-D3(BJ)": 66.3, "r²SCAN-D4": 60.8, "LC-ωPBE-D3(BJ)": 64.8, "ωB97M-V in C-PCM": 62.7}], "agreement": {"margin": 4.0, "all methods": {"on_each_member's_sign": {"agree": 2, "disagree": 0}, "on_each_pair's_order": {"agree": 0, "disagree": 0, "too_close_to_tell": 1}}, "PBE0-D3(BJ) against ωB97M-V": {"on_each_member's_sign": {"agree": 2, "disagree": 0}, "on_each_pair's_order": {"agree": 0, "disagree": 0, "too_close_to_tell": 1}, "mean_difference": 4.85, "mean_absolute_difference_as_percent_of_the_mean_size": 7.7, "mean_absolute_difference_in_changes_between_members_as_percent_of_their_mean_size": 187.8}, "r²SCAN-D4 against ωB97M-V": {"on_each_member's_sign": {"agree": 2, "disagree": 0}, "on_each_pair's_order": {"agree": 0, "disagree": 0, "too_close_to_tell": 1}, "mean_difference": -1.05, "mean_absolute_difference_as_percent_of_the_mean_size": 5.5, "mean_absolute_difference_in_changes_between_members_as_percent_of_their_mean_size": 168.3}, "LC-ωPBE-D3(BJ) against ωB97M-V": {"on_each_member's_sign": {"agree": 2, "disagree": 0}, "on_each_pair's_order": {"agree": 0, "disagree": 0, "too_close_to_tell": 1}, "mean_difference": 2.8, "mean_absolute_difference_as_percent_of_the_mean_size": 5.2, "mean_absolute_difference_in_changes_between_members_as_percent_of_their_mean_size": 161.0}, "ωB97M-V in C-PCM against ωB97M-V": {"on_each_member's_sign": {"agree": 2, "disagree": 0}, "on_each_pair's_order": {"agree": 1, "disagree": 0}, "mean_difference": -2.8, "mean_absolute_difference_as_percent_of_the_mean_size": 4.4, "mean_absolute_difference_in_changes_between_members_as_percent_of_their_mean_size": 9.8}}}, {"quantity": "the path's highest free energy above the separate reactants at 25 °C, in kJ/mol", "methods_and_checks": ["Each cluster is a free molecule, whose name gives the bond that breaks after a dash, or as atoms 1 and 2 of its SMILES, and one step's rate isn't a film's etch rate. The functionals' values are def2-TZVPD single points by PySCF 2.15.1, in SMD water unless another continuum is named, on B3LYP-D4's structures, which a learned potential proposed, and with B3LYP-D4's vibrations. Any CCSD(T) is Psi4 1.11's DLPNO, with MP2's correction to the basis limit and ωB97M-V's solvation. The separate reactants are the cluster alone, and the etchant with its waters, each at 1 mol/L but for water, which is pure. Every method's barrier is along the path whose top is the lowest found by ωB97M-V, though it may start from a minimum beside that path, and every method's highest free energy is on that same path, which needn't be the lowest by the other methods. These calculations missed their check against measurements. ωB97M-V's barriers are 13 kJ/mol (17%) off on average for molecules in water, and order 49 of 53 clearly different pairs rightly, but its differences are about as far off as the measured ones are large. Against films' etch rates it's 27 kJ/mol (30%) off for Si, Ge and their compounds, and 44 (54%) too low for metals' oxides. It orders only 24 of 35 clear pairs of films rightly, and wrongly makes nitride faster than silica in dilute HF, and Ge slower than Si in H₂O₂.", "Water's own path also runs in such a bath, so a barrier above water's doesn't mean that this etchant slows the step."], "members": [{"member": "Si(OH)₃–OSiH₃", "ωB97M-V": 45.5, "PBE0-D3(BJ)": 48.6, "r²SCAN-D4": 42.9, "LC-ωPBE-D3(BJ)": 53.6, "ωB97M-V in C-PCM": 38.3}, {"member": "Si(OH)₃–OSi(OH)₃", "ωB97M-V": 33.9, "PBE0-D3(BJ)": 28.9, "r²SCAN-D4": 21.5, "LC-ωPBE-D3(BJ)": 39.1, "ωB97M-V in C-PCM": 20.6}], "agreement": {"margin": 4.0, "all methods": {"on_each_member's_sign": {"agree": 2, "disagree": 0}, "on_each_pair's_order": {"agree": 1, "disagree": 0}}, "PBE0-D3(BJ) against ωB97M-V": {"on_each_member's_sign": {"agree": 2, "disagree": 0}, "on_each_pair's_order": {"agree": 1, "disagree": 0}, "mean_difference": -0.95, "mean_absolute_difference_as_percent_of_the_mean_size": 10.2, "mean_absolute_difference_in_changes_between_members_as_percent_of_their_mean_size": 69.8}, "r²SCAN-D4 against ωB97M-V": {"on_each_member's_sign": {"agree": 2, "disagree": 0}, "on_each_pair's_order": {"agree": 1, "disagree": 0}, "mean_difference": -7.5, "mean_absolute_difference_as_percent_of_the_mean_size": 18.9, "mean_absolute_difference_in_changes_between_members_as_percent_of_their_mean_size": 84.5}, "LC-ωPBE-D3(BJ) against ωB97M-V": {"on_each_member's_sign": {"agree": 2, "disagree": 0}, "on_each_pair's_order": {"agree": 1, "disagree": 0}, "mean_difference": 6.65, "mean_absolute_difference_as_percent_of_the_mean_size": 16.8, "mean_absolute_difference_in_changes_between_members_as_percent_of_their_mean_size": 25.0}, "ωB97M-V in C-PCM against ωB97M-V": {"on_each_member's_sign": {"agree": 2, "disagree": 0}, "on_each_pair's_order": {"agree": 1, "disagree": 0}, "mean_difference": -10.2, "mean_absolute_difference_as_percent_of_the_mean_size": 25.8, "mean_absolute_difference_in_changes_between_members_as_percent_of_their_mean_size": 52.6}}}]}